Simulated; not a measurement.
{"formula": "Fr2KInF6", "space_group": "Fm-3m", "property": "Bader charges", "method": {"name": "r²SCAN, with Bader's analysis of the density", "program": "our DFT code", "known_error": "In our tests on over 100 crystals, our DFT code's and VASP's mean charges of an element differed by 0.01 e in the median, and by about 0.3 e at most, in perchlorates, where our DFT code's match a calculation with all the electrons."}, "notes": ["A Bader charge is not an oxidation state: in a salt it's usually smaller, and in an alloy it also counts how the atoms share the space.", "Our own script averages the atoms' charges, and gives any maximum of the density on a bond between two like atoms of a non-metal or metalloid to those atoms.", "The values leave out spin–orbit coupling.", "The remaining notes are on the crystal's structure and ground state.", "Nearly all the compounds of Fr from which the hull is built are copies of like elements' compounds, so a missing competing phase is likelier than usual.", "The gap of a halide in r²SCAN is typically 25 to 35% too narrow, by our tests.", "With spin–orbit coupling a gap in r²SCAN is usually too narrow, so it needn't be nearer the real one than the gap without."], "values": {"mean_charges_e": {"Fr": 0.94, "K": 0.89, "In": 2.16, "F": -0.82}, "mean_basin_volumes_Å3": {"Fr": 38.5, "K": 18.2, "In": 11.0, "F": 16.3}}, "structure": {"cell": {"a": 9.341}, "sites": [["Fr", "8c", 0.25, 0.25, 0.25], ["K", "4a", 0, 0, 0], ["In", "4b", 0.5, 0.5, 0.5], ["F", "24e", 0.2766, 0, 0]], "relaxed_in": "r²SCAN", "starting_structure": "a guess, made by putting other elements into another crystal's structure, with its cell estimated from like compounds, by learned potentials and a fit to DFT's volumes"}, "ground_state": {"method": "r²SCAN", "program": "our DFT code", "energy_above_hull_meV_per_atom": 0, "magnetic_order": "none"}, "run_times": {"this_property": ["Our DFT code, r²SCAN single point with Bader charges (10 atoms, 6×6×6 k-mesh): 20 s on 4 vCPUs (Intel Xeon)."]}}